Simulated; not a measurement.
{"series": "Wet etching by OH⁻, with 1 further water molecule: Si(OH)₃ bound to a bridging C", "what_changes": "the group that leaves", "about": "These values are gathered from the members' own records, and the series may have further members that aren't given here. A pair of members is compared in the methods that have both. The methods disagree on it if two put it in opposite orders, each by more than any stated margin, and it's otherwise too close to tell if one is within that margin. Signs are counted likewise. A percentage is null where the mean size is within the margin. Agreement between methods doesn't show that they're right.", "quantities": [{"quantity": "the free-energy barrier at 25 °C, in kJ/mol, as the largest rise from the separate reactants, their complex or an intermediate", "methods_and_checks": ["Each cluster is a free molecule, whose name gives the bond that breaks after a dash, or as atoms 1 and 2 of its SMILES, and one step's rate isn't a film's etch rate. The functionals' values are def2-TZVPD single points by PySCF 2.15.1, in SMD water unless another continuum is named, on B3LYP-D4's structures, which a learned potential proposed, and with B3LYP-D4's vibrations. Any CCSD(T) is Psi4 1.11's DLPNO, with MP2's correction to the basis limit and ωB97M-V's solvation. The separate reactants are the cluster alone, and the etchant with its waters, each at 1 mol/L but for water, which is pure. Every method's barrier is along the path whose top is the lowest found by ωB97M-V, though it may start from a minimum beside that path, and every method's highest free energy is on that same path, which needn't be the lowest by the other methods. These calculations missed their check against measurements. ωB97M-V's barriers are 13 kJ/mol (17%) off on average for molecules in water, and order 49 of 53 clearly different pairs rightly, but its differences are about as far off as the measured ones are large. Against films' etch rates it's 27 kJ/mol (30%) off for Si, Ge and their compounds, and 44 (54%) too low for metals' oxides. It orders only 24 of 35 clear pairs of films rightly, and wrongly makes nitride faster than silica in dilute HF, and Ge slower than Si in H₂O₂.", "The continuum alone hydrates a small ion too weakly, so with few waters the separate reactants lie too high, by tens of kJ/mol where there are none, and the levels above them are too low. The barrier can still be much higher, with so little water to carry a proton or hydrate the group that leaves.", "Water's own path also runs in such a bath, so a barrier above water's doesn't mean that this etchant slows the step."], "members": [{"member": "Si(OH)₃–CH₃", "note": "Associative. Its record lists a doubt.", "ωB97M-V": 109.5, "PBE0-D3(BJ)": 117.5, "r²SCAN-D4": 112.6, "LC-ωPBE-D3(BJ)": 120.5, "CCSD(T)": 113.5, "ωB97M-V in C-PCM": 106.6}, {"member": "Si(OH)₃–CH₂SiH₃", "note": "Associative.", "ωB97M-V": 88.0, "PBE0-D3(BJ)": 92.9, "r²SCAN-D4": 90.5, "LC-ωPBE-D3(BJ)": 98.7, "CCSD(T)": 89.2, "ωB97M-V in C-PCM": 78.8}], "agreement": {"margin": 4.0, "all methods": {"on_each_member's_sign": {"agree": 2, "disagree": 0}, "on_each_pair's_order": {"agree": 1, "disagree": 0}}, "PBE0-D3(BJ) against ωB97M-V": {"on_each_member's_sign": {"agree": 2, "disagree": 0}, "on_each_pair's_order": {"agree": 1, "disagree": 0}, "mean_difference": 6.45, "mean_absolute_difference_as_percent_of_the_mean_size": 6.5, "mean_absolute_difference_in_changes_between_members_as_percent_of_their_mean_size": 14.4}, "r²SCAN-D4 against ωB97M-V": {"on_each_member's_sign": {"agree": 2, "disagree": 0}, "on_each_pair's_order": {"agree": 1, "disagree": 0}, "mean_difference": 2.8, "mean_absolute_difference_as_percent_of_the_mean_size": 2.8, "mean_absolute_difference_in_changes_between_members_as_percent_of_their_mean_size": 2.8}, "LC-ωPBE-D3(BJ) against ωB97M-V": {"on_each_member's_sign": {"agree": 2, "disagree": 0}, "on_each_pair's_order": {"agree": 1, "disagree": 0}, "mean_difference": 10.9, "mean_absolute_difference_as_percent_of_the_mean_size": 11.0, "mean_absolute_difference_in_changes_between_members_as_percent_of_their_mean_size": 1.4}, "CCSD(T) against ωB97M-V": {"on_each_member's_sign": {"agree": 2, "disagree": 0}, "on_each_pair's_order": {"agree": 1, "disagree": 0}, "mean_difference": 2.6, "mean_absolute_difference_as_percent_of_the_mean_size": 2.6, "mean_absolute_difference_in_changes_between_members_as_percent_of_their_mean_size": 13.0}, "ωB97M-V in C-PCM against ωB97M-V": {"on_each_member's_sign": {"agree": 2, "disagree": 0}, "on_each_pair's_order": {"agree": 1, "disagree": 0}, "mean_difference": -6.05, "mean_absolute_difference_as_percent_of_the_mean_size": 6.1, "mean_absolute_difference_in_changes_between_members_as_percent_of_their_mean_size": 29.3}}}, {"quantity": "the path's highest free energy above the separate reactants at 25 °C, in kJ/mol", "methods_and_checks": ["Each cluster is a free molecule, whose name gives the bond that breaks after a dash, or as atoms 1 and 2 of its SMILES, and one step's rate isn't a film's etch rate. The functionals' values are def2-TZVPD single points by PySCF 2.15.1, in SMD water unless another continuum is named, on B3LYP-D4's structures, which a learned potential proposed, and with B3LYP-D4's vibrations. Any CCSD(T) is Psi4 1.11's DLPNO, with MP2's correction to the basis limit and ωB97M-V's solvation. The separate reactants are the cluster alone, and the etchant with its waters, each at 1 mol/L but for water, which is pure. Every method's barrier is along the path whose top is the lowest found by ωB97M-V, though it may start from a minimum beside that path, and every method's highest free energy is on that same path, which needn't be the lowest by the other methods. These calculations missed their check against measurements. ωB97M-V's barriers are 13 kJ/mol (17%) off on average for molecules in water, and order 49 of 53 clearly different pairs rightly, but its differences are about as far off as the measured ones are large. Against films' etch rates it's 27 kJ/mol (30%) off for Si, Ge and their compounds, and 44 (54%) too low for metals' oxides. It orders only 24 of 35 clear pairs of films rightly, and wrongly makes nitride faster than silica in dilute HF, and Ge slower than Si in H₂O₂.", "The continuum alone hydrates a small ion too weakly, so with few waters the separate reactants lie too high, by tens of kJ/mol where there are none, and the levels above them are too low. The barrier can still be much higher, with so little water to carry a proton or hydrate the group that leaves.", "Water's own path also runs in such a bath, so a barrier above water's doesn't mean that this etchant slows the step."], "members": [{"member": "Si(OH)₃–CH₃", "ωB97M-V": 94.5, "PBE0-D3(BJ)": 100.3, "r²SCAN-D4": 92.3, "LC-ωPBE-D3(BJ)": 109.8, "CCSD(T)": 96.5, "ωB97M-V in C-PCM": 80.4}, {"member": "Si(OH)₃–CH₂SiH₃", "ωB97M-V": 65.1, "PBE0-D3(BJ)": 67.2, "r²SCAN-D4": 61.4, "LC-ωPBE-D3(BJ)": 79.9, "CCSD(T)": 65.0, "ωB97M-V in C-PCM": 45.5}], "agreement": {"margin": 4.0, "all methods": {"on_each_member's_sign": {"agree": 2, "disagree": 0}, "on_each_pair's_order": {"agree": 1, "disagree": 0}}, "PBE0-D3(BJ) against ωB97M-V": {"on_each_member's_sign": {"agree": 2, "disagree": 0}, "on_each_pair's_order": {"agree": 1, "disagree": 0}, "mean_difference": 3.95, "mean_absolute_difference_as_percent_of_the_mean_size": 4.9, "mean_absolute_difference_in_changes_between_members_as_percent_of_their_mean_size": 12.6}, "r²SCAN-D4 against ωB97M-V": {"on_each_member's_sign": {"agree": 2, "disagree": 0}, "on_each_pair's_order": {"agree": 1, "disagree": 0}, "mean_difference": -2.95, "mean_absolute_difference_as_percent_of_the_mean_size": 3.7, "mean_absolute_difference_in_changes_between_members_as_percent_of_their_mean_size": 5.1}, "LC-ωPBE-D3(BJ) against ωB97M-V": {"on_each_member's_sign": {"agree": 2, "disagree": 0}, "on_each_pair's_order": {"agree": 1, "disagree": 0}, "mean_difference": 15.1, "mean_absolute_difference_as_percent_of_the_mean_size": 18.9, "mean_absolute_difference_in_changes_between_members_as_percent_of_their_mean_size": 1.7}, "CCSD(T) against ωB97M-V": {"on_each_member's_sign": {"agree": 2, "disagree": 0}, "on_each_pair's_order": {"agree": 1, "disagree": 0}, "mean_difference": 0.95, "mean_absolute_difference_as_percent_of_the_mean_size": 1.3, "mean_absolute_difference_in_changes_between_members_as_percent_of_their_mean_size": 7.1}, "ωB97M-V in C-PCM against ωB97M-V": {"on_each_member's_sign": {"agree": 2, "disagree": 0}, "on_each_pair's_order": {"agree": 1, "disagree": 0}, "mean_difference": -16.8, "mean_absolute_difference_as_percent_of_the_mean_size": 21.1, "mean_absolute_difference_in_changes_between_members_as_percent_of_their_mean_size": 18.7}}}]}